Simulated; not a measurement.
{"material": "amorphous Si₆₉La₂₅Sr₆ oxynitride with 34% N", "family": "silicate, aluminate and oxynitride glasses", "design": {"Al": 0, "Mg": 0, "Sr": 6, "La": 25, "Y": 0, "Sc": 0, "Ta": 0, "Ti": 0, "nitrogen": 34}, "nominal_atomic_percent": {"Si": 27.05, "La": 9.8, "Sr": 2.35, "O": 40.13, "N": 20.67}, "method": "One small cell of this glass, which a learned potential quenched from the melt. r²SCAN in the DFT code relaxed the atoms without spin, in a cell whose volume the potential had set, and HSE06 was run on the result. A gap lies between a cell's highest filled and lowest empty levels at Γ, so tail and defect states count. The formation energy is from the elements' crystals and O₂ and N₂ molecules, with no correction. The quench is many orders of magnitude faster than any real melt's, and the glass has no hydrogen or pores, so a deposited film may be denser or lighter. This composition may crystallise, unmix or lose nitrogen when it is really melted.", "check_against_measurements": "None of these values has been checked against measurements.", "atoms_in_the_cell": {"La": 8, "N": 16, "O": 32, "Si": 21, "Sr": 2}, "shows_crystalline_order": false, "formation_energy_ev_per_atom": -2.515, "r2scan_gap_ev": 3.432, "hse06_gap_ev": 4.529, "relaxation": {"converged": true, "steps": 7, "energy_change_ev": -0.133, "largest_force_left_ev_per_angstrom": 0.057}, "structure_from_the_learned_potential": {"cubic_cell_side_angstrom": 10.336, "positions_angstrom": {"La": [[2.785, 8.149, 3.803], [1.469, 1.39, 2.083], [9.843, 8.634, 9.637], [4.427, 4.093, 2.236], [4.574, 5.933, 6.623], [8.492, 7.039, 6.188], [7.874, 2.375, 3.342], [9.916, 0.753, 6.411]], "N": [[6.021, 9.707, 8.117], [1.095, 5.34, 1.072], [2.262, 7.137, 6.018], [0.142, 8.635, 5.051], [6.394, 0.677, 2.159], [4.296, 1.508, 8.99], [5.14, 7.65, 9.931], [7.54, 6.321, 4.049], [1.005, 2.788, 7.011], [7.45, 9.02, 0.38], [9.418, 4.444, 2.877], [3.456, 6.83, 1.714], [10.331, 5.332, 6.197], [10.288, 2.854, 0.263], [5.879, 7.985, 5.625], [5.976, 7.859, 2.481]], "O": [[7.974, 9.609, 6.198], [3.599, 3.784, 7.762], [6.649, 4.757, 6.807], [5.337, 2.593, 4.073], [2.554, 3.446, 10.158], [9.377, 0.636, 8.731], [0.91, 0.301, 0.026], [6.853, 1.261, 9.897], [4.105, 9.48, 1.423], [0.619, 4.836, 8.81], [10.318, 7.892, 7.582], [3.831, 1.787, 1.72], [6.884, 4.392, 2.141], [2.636, 4.55, 5.633], [8.188, 6.588, 1.421], [1.307, 5.941, 3.78], [5.027, 4.017, 10.118], [5.555, 0.448, 5.763], [1.085, 9.297, 2.646], [8.173, 2.619, 5.615], [1.765, 3.522, 2.898], [8.887, 0.849, 1.03], [4.02, 0.292, 3.736], [1.658, 7.749, 10.092], [4.706, 6.118, 4.25], [8.794, 3.761, 7.864], [7.586, 7.398, 8.591], [8.75, 8.802, 2.782], [9.863, 0.688, 3.841], [3.337, 1.976, 5.731], [6.578, 2.231, 7.626], [1.668, 9.742, 7.041]], "Si": [[9.941, 1.318, 10.097], [7.323, 0.368, 0.804], [2.11, 6.633, 0.778], [1.091, 8.343, 6.449], [6.489, 8.422, 9.276], [1.014, 4.049, 10.19], [4.737, 7.891, 1.206], [1.429, 5.714, 5.449], [7.49, 3.352, 6.892], [5.871, 1.102, 8.597], [2.577, 3.157, 6.571], [4.723, 0.514, 2.193], [8.073, 5.433, 2.712], [4.604, 1.4, 4.875], [6.037, 7.099, 4.103], [3.941, 3.114, 9.294], [0.712, 4.763, 2.715], [10.075, 9.391, 3.607], [7.587, 8.078, 1.875], [6.363, 9.483, 6.366], [0.041, 4.152, 7.407]], "Sr": [[7.281, 4.91, 9.837], [3.114, 9.699, 9.099]]}}, "structure_relaxed_by_dft": {"cubic_cell_side_angstrom": 10.336, "positions_angstrom": {"La": [[2.776, 8.161, 3.851], [1.544, 1.362, 2.081], [9.834, 8.593, 9.64], [4.448, 4.124, 2.299], [4.576, 5.875, 6.55], [8.471, 7.015, 6.19], [7.937, 2.361, 3.338], [9.894, 0.725, 6.428]], "N": [[6.034, 9.713, 8.111], [1.122, 5.338, 1.077], [2.245, 7.108, 6.031], [0.142, 8.63, 5.043], [6.413, 0.697, 2.184], [4.301, 1.52, 8.968], [5.098, 7.741, 9.943], [7.533, 6.356, 4.045], [0.999, 2.764, 7.021], [7.443, 9.04, 0.374], [9.415, 4.485, 2.893], [3.436, 6.891, 1.734], [10.322, 5.289, 6.176], [0.015, 2.814, 0.277], [5.803, 7.987, 5.609], [5.956, 7.886, 2.481]], "O": [[7.95, 9.555, 6.166], [3.592, 3.791, 7.749], [6.693, 4.744, 6.806], [5.354, 2.626, 4.12], [2.56, 3.44, 10.133], [9.378, 0.583, 8.767], [0.909, 0.255, 0.056], [6.832, 1.261, 9.9], [4.09, 9.542, 1.447], [0.616, 4.828, 8.813], [10.278, 7.902, 7.576], [3.879, 1.838, 1.733], [6.874, 4.416, 2.14], [2.625, 4.512, 5.605], [8.176, 6.607, 1.412], [1.326, 5.933, 3.784], [5.023, 4.053, 10.086], [5.576, 0.462, 5.764], [1.076, 9.275, 2.644], [8.189, 2.596, 5.61], [1.74, 3.501, 2.904], [8.876, 0.882, 1.046], [4.028, 0.321, 3.749], [1.682, 7.707, 10.032], [4.724, 6.087, 4.189], [8.811, 3.723, 7.869], [7.536, 7.376, 8.601], [8.739, 8.813, 2.774], [9.868, 0.689, 3.837], [3.342, 1.958, 5.752], [6.591, 2.23, 7.624], [1.703, 9.704, 7.012]], "Si": [[9.962, 1.288, 10.117], [7.324, 0.388, 0.813], [2.104, 6.663, 0.792], [1.073, 8.323, 6.449], [6.478, 8.438, 9.283], [1.03, 4.045, 10.182], [4.71, 7.957, 1.22], [1.427, 5.692, 5.451], [7.514, 3.334, 6.883], [5.872, 1.105, 8.588], [2.565, 3.138, 6.575], [4.746, 0.548, 2.215], [8.062, 5.456, 2.715], [4.617, 1.417, 4.895], [6.027, 7.122, 4.087], [3.947, 3.125, 9.28], [0.716, 4.756, 2.718], [10.068, 9.393, 3.6], [7.571, 8.099, 1.868], [6.345, 9.472, 6.359], [0.045, 4.135, 7.406]], "Sr": [[7.25, 4.914, 9.834], [3.108, 9.707, 9.06]]}}, "run_times": ["a learned potential's quench at 7 K/ps in LAMMPS, 4 melts to a run, 4 runs (398 to 401 atoms): 4,131 to 4,451 s each on 4 vCPUs (AMD EPYC).", "a learned potential's quench of 6 small cells in LAMMPS (79 atoms): 230 s on 4 vCPUs (AMD EPYC).", "r²SCAN relaxation, 6 runs (77 to 79 atoms): 23 to 55 s each on 16 vCPUs (AMD EPYC, Intel Xeon).", "r²SCAN single point, 6 runs (77 to 79 atoms): 6 to 23 s each on 16 vCPUs (AMD EPYC, Intel Xeon).", "HSE06 single point, 6 runs (77 to 79 atoms): 13 to 22 s each on 16 vCPUs (AMD EPYC, Intel Xeon)."]}